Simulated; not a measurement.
{"material": "amorphous Si₈₁Ta₁₉ oxynitride with 28% N", "family": "silicate, aluminate and oxynitride glasses", "design": {"Al": 0, "Mg": 0, "Sr": 0, "La": 0, "Y": 0, "Sc": 0, "Ta": 19, "Ti": 0, "nitrogen": 28}, "nominal_atomic_percent": {"Si": 28.54, "Ta": 6.7, "O": 46.63, "N": 18.13}, "method": "One small cell of this glass, which a learned potential quenched from the melt. r²SCAN in the DFT code relaxed the atoms without spin, in a cell whose volume the potential had set, and HSE06 was run on the result. A gap lies between a cell's highest filled and lowest empty levels at Γ, so tail and defect states count. The formation energy is from the elements' crystals and O₂ and N₂ molecules, with no correction. The quench is many orders of magnitude faster than any real melt's, and the glass has no hydrogen or pores, so a deposited film may be denser or lighter. This composition may crystallise, unmix or lose nitrogen when it is really melted.", "check_against_measurements": "None of these values has been checked against measurements.", "atoms_in_the_cell": {"N": 15, "O": 38, "Si": 24, "Ta": 5}, "shows_crystalline_order": false, "formation_energy_ev_per_atom": -2.242, "r2scan_gap_ev": 2.412, "hse06_gap_ev": 3.33, "relaxation": {"converged": true, "steps": 8, "energy_change_ev": -0.335, "largest_force_left_ev_per_angstrom": 0.038}, "structure_from_the_learned_potential": {"cubic_cell_side_angstrom": 10.48, "positions_angstrom": {"N": [[10.415, 2.883, 4.504], [6.052, 5.318, 2.022], [6.986, 9.876, 1.697], [0.397, 2.093, 1.97], [5.504, 9.478, 7.632], [7.035, 4.726, 4.569], [8.821, 4.436, 2.682], [0.705, 1.55, 6.938], [8.022, 8.446, 6.788], [2.515, 0.521, 1.3], [8.075, 1.986, 2.619], [3.1, 8.119, 5.828], [7.256, 8.456, 9.684], [8.527, 6.061, 0.45], [1.566, 8.256, 1.168]], "O": [[8.788, 3.162, 6.312], [4.938, 9.955, 10.193], [0.73, 5.618, 0.988], [3.066, 2.57, 7.593], [3.389, 6.114, 1.403], [6.383, 2.171, 5.105], [3.517, 9.028, 2.969], [6.432, 6.656, 7.907], [3.345, 8.259, 8.857], [0.727, 9.39, 6.685], [1.452, 1.9, 9.628], [0.124, 10.479, 0.164], [1.332, 6.612, 7.529], [9.128, 0.258, 5.821], [6.679, 1.815, 0.266], [9.483, 3.497, 0.332], [1.836, 6.664, 3.31], [4.516, 2.99, 9.686], [6.805, 4.069, 9.071], [0.744, 4.229, 6.835], [10.077, 8.015, 9.654], [5.35, 7.817, 1.12], [2.896, 0.081, 8.22], [5.371, 1.431, 2.57], [4.204, 0.986, 5.624], [0.88, 0.378, 4.385], [4.52, 3.981, 3.921], [8.697, 9.097, 3.958], [2.36, 4.657, 8.969], [7.671, 7.194, 2.676], [10.264, 5.21, 9.059], [6.691, 10.08, 5.169], [6.221, 1.69, 8.084], [2.603, 2.143, 3.69], [9.226, 8.556, 1.302], [5.103, 5.82, 9.968], [4.673, 4.695, 7.688], [4.917, 6.507, 4.173]], "Si": [[8.047, 8.755, 2.546], [2.607, 9.496, 1.745], [1.162, 1.223, 0.642], [9.895, 5.056, 0.128], [0.165, 8.913, 0.428], [6.127, 9.055, 0.408], [0.26, 0.254, 5.907], [8.603, 7.625, 10.292], [8.168, 9.441, 5.506], [4.99, 6.231, 1.022], [4.225, 9.635, 8.752], [9.332, 2.964, 1.889], [1.06, 5.138, 8.107], [0.962, 1.874, 3.609], [1.966, 1.501, 8.126], [7.798, 5.659, 2.026], [10.419, 2.977, 6.199], [6.826, 1.176, 1.795], [6.826, 8.278, 7.895], [3.634, 3.752, 8.523], [5.857, 5.351, 8.623], [5.682, 5.124, 3.715], [1.841, 6.564, 1.658], [6.109, 2.614, 9.445]], "Ta": [[8.124, 3.246, 4.439], [2.097, 8.284, 7.37], [3.36, 7.503, 4.122], [5.858, 0.696, 6.457], [4.446, 2.119, 4.045]]}}, "structure_relaxed_by_dft": {"cubic_cell_side_angstrom": 10.48, "positions_angstrom": {"N": [[10.459, 2.869, 4.484], [6.057, 5.306, 2.013], [6.954, 9.876, 1.698], [0.416, 2.078, 1.953], [5.518, 9.491, 7.616], [7.027, 4.794, 4.618], [8.822, 4.437, 2.709], [0.748, 1.555, 6.897], [8.092, 8.466, 6.832], [2.553, 0.506, 1.272], [8.079, 1.987, 2.615], [3.119, 7.953, 5.856], [7.233, 8.439, 9.694], [8.522, 6.048, 0.454], [1.546, 8.243, 1.216]], "O": [[8.816, 3.207, 6.302], [4.915, 9.928, 10.181], [0.728, 5.595, 0.989], [3.081, 2.584, 7.623], [3.391, 6.146, 1.453], [6.308, 2.208, 5.046], [3.467, 8.989, 3.032], [6.423, 6.662, 7.886], [3.345, 8.239, 8.806], [0.798, 9.389, 6.599], [1.472, 1.868, 9.619], [0.153, 10.444, 0.174], [1.263, 6.631, 7.585], [9.193, 0.259, 5.791], [6.681, 1.806, 0.235], [9.477, 3.482, 0.353], [1.793, 6.599, 3.338], [4.511, 3.041, 9.731], [6.797, 4.098, 9.095], [0.782, 4.221, 6.831], [10.069, 7.996, 9.681], [5.318, 7.824, 1.137], [2.898, 0.064, 8.19], [5.378, 1.459, 2.532], [4.177, 0.946, 5.583], [0.936, 0.365, 4.325], [4.522, 4.01, 3.924], [8.657, 9.106, 3.97], [2.351, 4.666, 8.979], [7.651, 7.198, 2.654], [10.238, 5.167, 9.057], [6.743, 10.154, 5.262], [6.139, 1.76, 8.063], [2.644, 2.152, 3.661], [9.194, 8.56, 1.302], [5.09, 5.852, 9.963], [4.663, 4.706, 7.701], [4.917, 6.532, 4.125]], "Si": [[8.022, 8.764, 2.557], [2.58, 9.499, 1.797], [1.177, 1.212, 0.637], [9.879, 5.031, 0.13], [0.146, 8.89, 0.459], [6.108, 9.05, 0.41], [0.318, 0.271, 5.847], [8.585, 7.626, 10.315], [8.208, 9.459, 5.542], [4.988, 6.231, 1.023], [4.228, 9.615, 8.73], [9.337, 2.966, 1.925], [1.044, 5.116, 8.117], [1.007, 1.887, 3.588], [1.977, 1.495, 8.101], [7.807, 5.652, 2.039], [10.441, 2.986, 6.16], [6.85, 1.194, 1.78], [6.847, 8.272, 7.874], [3.641, 3.772, 8.55], [5.852, 5.365, 8.617], [5.698, 5.135, 3.71], [1.821, 6.54, 1.68], [6.095, 2.644, 9.445]], "Ta": [[8.088, 3.305, 4.467], [2.08, 8.249, 7.343], [3.32, 7.429, 4.114], [5.794, 0.721, 6.465], [4.5, 2.144, 4.023]]}}, "run_times": ["a learned potential's quench at 7 K/ps in LAMMPS, 4 melts to a run, 4 runs (400 to 403 atoms): 3,954 to 4,031 s each on 4 vCPUs (Intel Xeon).", "a learned potential's quench of 6 small cells in LAMMPS (82 atoms): 208 s on 4 vCPUs (AMD EPYC).", "r²SCAN relaxation, 6 runs (77 to 82 atoms): 39 to 84 s each on 16 vCPUs (AMD EPYC).", "r²SCAN single point, 6 runs (77 to 82 atoms): 5 to 9 s each on 16 vCPUs (AMD EPYC, Intel Xeon).", "HSE06 single point, 6 runs (77 to 82 atoms): 11 to 20 s each on 16 vCPUs (AMD EPYC, Intel Xeon)."]}